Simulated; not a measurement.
{"formula": "Y3Rh4Ge4", "space_group": "Immm", "property": "Bader charges", "method": {"name": "r²SCAN, with Bader's analysis of the density", "program": "our DFT code", "known_error": "In our tests on over 100 crystals, our DFT code's and VASP's mean charges of an element differed by 0.01 e in the median, and by about 0.3 e at most, in perchlorates, where our DFT code's match a calculation with all the electrons."}, "notes": ["Sites are numbered by element in the order of the structure's list, and are given only where an element's atoms differ by 0.05 e or more.", "A Bader charge is not an oxidation state: in a salt it's usually smaller, and in an alloy it also counts how the atoms share the space.", "Our own script averages the atoms' charges, and gives any maximum of the density on a bond between two like atoms of a non-metal or metalloid to those atoms.", "Electrons between the atoms, as in an electride, count as an atom's unless the density has a maximum there."], "values": {"mean_charges_e": {"Y": 1.79, "Rh": -0.98, "Ge": -0.36}, "charges_of_unlike_sites_e": {"Rh1": -0.68, "Rh2": -1.28, "Ge1": -0.69, "Ge2": -0.04}, "mean_basin_volumes_Å3": {"Y": 15.4, "Rh": 21.4, "Ge": 18.8}}, "structure": {"cell": {"a": 3.992, "b": 4.173, "c": 24.86}, "sites": [["Y", "2a", 0, 0, 0], ["Y", "4j", 0.5, 0, 0.3559], ["Rh", "4i", 0, 0, 0.2507], ["Rh", "4j", 0.5, 0, 0.0982], ["Ge", "4i", 0, 0, 0.4508], ["Ge", "4j", 0.5, 0, 0.1956]], "relaxed_in": "r²SCAN", "starting_structure": "a guess, made by putting other elements into another crystal's structure, and relaxing or resizing it with learned potentials"}, "ground_state": {"method": "r²SCAN", "program": "our DFT code", "energy_above_hull_meV_per_atom": 27, "magnetic_order": "none"}, "run_times": {"this_property": ["Our DFT code, r²SCAN single point with Bader charges (11 atoms, 560 k-points): 22 s on 16 vCPUs (Intel Xeon)."]}}